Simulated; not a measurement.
{"series": "Ordered monolayers: R = benzyl; bare Ta(110); 3.72 molecules per nm²", "what_changes": "the head", "about": "These values are gathered from the members' own records, and the series may have further members that aren't given here. A pair of members is compared in the methods that have both. The methods disagree on it if two put it in opposite orders, each by more than any stated margin, and it's otherwise too close to tell if one is within that margin. Signs are counted likewise. A percentage is null where the mean size is within the margin. Agreement between methods doesn't show that they're right.", "quantities": [{"quantity": "the energy of the equation, per molecule, in eV", "methods_and_checks": ["Plane-wave PAW DFT in VASP 6.6.1, at 0 K with no vibrations. rev-vdW-DF2 relaxed the structures, and r²SCAN+rVV10, optB88-vdW and BEEF-vdW are single points on those. These calculations missed our marks against measured monolayers, as their changes of work function are off by 69 to 87%, mostly too negative, and their energies are unchecked. A second, harder search of 55 random layers found a packing over 0.1 eV lower for 3 of them, by up to 0.3 eV (16%). It moved their changes of work function, which depend strongly on the packing, by about 0.14 eV (12%) on average, and by up to 1.6 eV."], "members": [{"member": "R–COOH → RCOO* + ½ H₂", "note": "A carboxylate has bent over, and binds through its carbon too, with two single C–O bonds. Its dipole is unlike the upright form's.", "rev-vdW-DF2": -3.87, "r²SCAN+rVV10": -4.3, "optB88-vdW": -4.03, "BEEF-vdW": -3.29}, {"member": "R–PO(OH)₂ → RPO₃H* + ½ H₂", "rev-vdW-DF2": -3.53, "r²SCAN+rVV10": -3.82, "optB88-vdW": -3.8, "BEEF-vdW": -2.96}, {"member": "R–SH → RS* + ½ H₂", "note": "A ring has leant over, and binds the metal through its own carbons, so its values are unlike an upright layer's, which in BEEF-vdW is often the lower.", "rev-vdW-DF2": -3.51, "r²SCAN+rVV10": -3.91, "optB88-vdW": -3.38, "BEEF-vdW": -2.65}], "agreement": {"margin": 0.1, "all methods": {"on_each_member's_sign": {"agree": 3, "disagree": 0}, "on_each_pair's_order": {"agree": 2, "disagree": 0, "too_close_to_tell": 1}}, "r²SCAN+rVV10 against rev-vdW-DF2": {"on_each_member's_sign": {"agree": 3, "disagree": 0}, "on_each_pair's_order": {"agree": 2, "disagree": 0, "too_close_to_tell": 1}, "mean_difference": -0.373, "mean_absolute_difference_as_percent_of_the_mean_size": 10.3, "mean_absolute_difference_in_changes_between_members_as_percent_of_their_mean_size": 38.9}, "optB88-vdW against rev-vdW-DF2": {"on_each_member's_sign": {"agree": 3, "disagree": 0}, "on_each_pair's_order": {"agree": 2, "disagree": 0, "too_close_to_tell": 1}, "mean_difference": -0.1, "mean_absolute_difference_as_percent_of_the_mean_size": 5.1, "mean_absolute_difference_in_changes_between_members_as_percent_of_their_mean_size": 111.1}, "BEEF-vdW against rev-vdW-DF2": {"on_each_member's_sign": {"agree": 3, "disagree": 0}, "on_each_pair's_order": {"agree": 2, "disagree": 0, "too_close_to_tell": 1}, "mean_difference": 0.67, "mean_absolute_difference_as_percent_of_the_mean_size": 18.4, "mean_absolute_difference_in_changes_between_members_as_percent_of_their_mean_size": 80.6}}}, {"quantity": "the change of work function, in eV", "methods_and_checks": ["Plane-wave PAW DFT in VASP 6.6.1, at 0 K with no vibrations. rev-vdW-DF2 relaxed the structures, and r²SCAN+rVV10, optB88-vdW and BEEF-vdW are single points on those. These calculations missed our marks against measured monolayers, as their changes of work function are off by 69 to 87%, mostly too negative, and their energies are unchecked. A second, harder search of 55 random layers found a packing over 0.1 eV lower for 3 of them, by up to 0.3 eV (16%). It moved their changes of work function, which depend strongly on the packing, by about 0.14 eV (12%) on average, and by up to 1.6 eV."], "members": [{"member": "R–COOH → RCOO* + ½ H₂", "note": "A carboxylate has bent over, and binds through its carbon too, with two single C–O bonds. Its dipole is unlike the upright form's.", "rev-vdW-DF2": -1.13, "r²SCAN+rVV10": -1.27, "optB88-vdW": -1.07, "BEEF-vdW": -1.03}, {"member": "R–PO(OH)₂ → RPO₃H* + ½ H₂", "rev-vdW-DF2": -2.21, "r²SCAN+rVV10": -2.39, "optB88-vdW": -2.19, "BEEF-vdW": -2.15}, {"member": "R–SH → RS* + ½ H₂", "note": "A ring has leant over, and binds the metal through its own carbons, so its values are unlike an upright layer's, which in BEEF-vdW is often the lower.", "rev-vdW-DF2": -1.85, "r²SCAN+rVV10": -2.06, "optB88-vdW": -1.8, "BEEF-vdW": -1.74}], "agreement": {"margin": 0.3, "all methods": {"on_each_member's_sign": {"agree": 3, "disagree": 0}, "on_each_pair's_order": {"agree": 3, "disagree": 0}}, "r²SCAN+rVV10 against rev-vdW-DF2": {"on_each_member's_sign": {"agree": 3, "disagree": 0}, "on_each_pair's_order": {"agree": 3, "disagree": 0}, "mean_difference": -0.177, "mean_absolute_difference_as_percent_of_the_mean_size": 10.2, "mean_absolute_difference_in_changes_between_members_as_percent_of_their_mean_size": 6.5}, "optB88-vdW against rev-vdW-DF2": {"on_each_member's_sign": {"agree": 3, "disagree": 0}, "on_each_pair's_order": {"agree": 3, "disagree": 0}, "mean_difference": 0.0433, "mean_absolute_difference_as_percent_of_the_mean_size": 2.5, "mean_absolute_difference_in_changes_between_members_as_percent_of_their_mean_size": 3.7}, "BEEF-vdW against rev-vdW-DF2": {"on_each_member's_sign": {"agree": 3, "disagree": 0}, "on_each_pair's_order": {"agree": 3, "disagree": 0}, "mean_difference": 0.09, "mean_absolute_difference_as_percent_of_the_mean_size": 5.2, "mean_absolute_difference_in_changes_between_members_as_percent_of_their_mean_size": 4.6}}}]}